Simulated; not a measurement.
{"series": "The (101) films of CuAl2 (θ phase) with both faces ending in Al that, as cut, lies 0.34 Å above the next layer, of Cu, with H on the upper face", "what_changes": "the thickness", "about": "These values are gathered from the members' own records, and the series may have further members that aren't given here. A pair of members is compared in the methods that have both. The methods disagree on it if two put it in opposite orders, each by more than any stated margin, and it's otherwise too close to tell if one is within that margin. Signs are counted likewise. A percentage is null where the mean size is within the margin. Agreement between methods doesn't show that they're right.", "quantities": [{"quantity": "the ballistic conductance per area along [1-1-1], in 1/(fΩ m²)", "methods_and_checks": ["Plane-wave DFT in VASP, for perfect, free-standing cuts through the crystal, relaxed in r²SCAN, and scaled to each other method's lattice. The cover has one atom in each repeat of the bare film, or 4.3 per nm². It's perfectly ordered, so it changes the bands but scatters nothing. Its atoms lie 4.9 Å apart, in rows that are 4.7 Å apart and run at 0° to [1-1-1] and 52° to [010]. Sizes are nominal. The ballistic conductance counts the open channels at 300 K, and isn't a resistivity. It hasn't been checked against measurements."], "members": [{"member": "0.75 nm, of Al8Cu4H", "r²SCAN": 0.49, "PBEsol": 0.506, "RPBE": 0.498}, {"member": "1.12 nm, of Al12Cu6H", "note": "Of the bare film. An atom moved by 0.6 Å from the ideal cut, so this has partly rebuilt itself, and may no longer have the named faces or the crystal's packing.", "r²SCAN": 0.474, "PBEsol": 0.501, "RPBE": 0.487}], "agreement": {"margin": 0.03, "all methods": {"on_each_member's_sign": {"agree": 2, "disagree": 0}, "on_each_pair's_order": {"agree": 0, "disagree": 0, "too_close_to_tell": 1}}, "PBEsol against r²SCAN": {"on_each_member's_sign": {"agree": 2, "disagree": 0}, "on_each_pair's_order": {"agree": 0, "disagree": 0, "too_close_to_tell": 1}, "mean_difference": 0.0215, "mean_absolute_difference_as_percent_of_the_mean_size": 4.5, "mean_absolute_difference_in_changes_between_members_as_percent_of_their_mean_size": null}, "RPBE against r²SCAN": {"on_each_member's_sign": {"agree": 2, "disagree": 0}, "on_each_pair's_order": {"agree": 0, "disagree": 0, "too_close_to_tell": 1}, "mean_difference": 0.0105, "mean_absolute_difference_as_percent_of_the_mean_size": 2.2, "mean_absolute_difference_in_changes_between_members_as_percent_of_their_mean_size": null}}}, {"quantity": "the ballistic conductance per area along [010], in 1/(fΩ m²)", "methods_and_checks": ["Plane-wave DFT in VASP, for perfect, free-standing cuts through the crystal, relaxed in r²SCAN, and scaled to each other method's lattice. The cover has one atom in each repeat of the bare film, or 4.3 per nm². It's perfectly ordered, so it changes the bands but scatters nothing. Its atoms lie 4.9 Å apart, in rows that are 4.7 Å apart and run at 0° to [1-1-1] and 52° to [010]. Sizes are nominal. The ballistic conductance counts the open channels at 300 K, and isn't a resistivity. It hasn't been checked against measurements."], "members": [{"member": "0.75 nm, of Al8Cu4H", "r²SCAN": 0.482, "PBEsol": 0.486, "RPBE": 0.475}, {"member": "1.12 nm, of Al12Cu6H", "note": "Of the bare film. An atom moved by 0.6 Å from the ideal cut, so this has partly rebuilt itself, and may no longer have the named faces or the crystal's packing.", "r²SCAN": 0.5, "PBEsol": 0.526, "RPBE": 0.52}], "agreement": {"margin": 0.03, "all methods": {"on_each_member's_sign": {"agree": 2, "disagree": 0}, "on_each_pair's_order": {"agree": 0, "disagree": 0, "too_close_to_tell": 1}}, "PBEsol against r²SCAN": {"on_each_member's_sign": {"agree": 2, "disagree": 0}, "on_each_pair's_order": {"agree": 0, "disagree": 0, "too_close_to_tell": 1}, "mean_difference": 0.015, "mean_absolute_difference_as_percent_of_the_mean_size": 3.1, "mean_absolute_difference_in_changes_between_members_as_percent_of_their_mean_size": null}, "RPBE against r²SCAN": {"on_each_member's_sign": {"agree": 2, "disagree": 0}, "on_each_pair's_order": {"agree": 0, "disagree": 0, "too_close_to_tell": 1}, "mean_difference": 0.0065, "mean_absolute_difference_as_percent_of_the_mean_size": 2.7, "mean_absolute_difference_in_changes_between_members_as_percent_of_their_mean_size": null}}}, {"quantity": "the adsorption energy over half a molecule, in eV", "methods_and_checks": ["Plane-wave DFT in VASP, for perfect, free-standing cuts through the crystal, relaxed in r²SCAN, and scaled to each other method's lattice. The cover has one atom in each repeat of the bare film, or 4.3 per nm². It's perfectly ordered, so it changes the bands but scatters nothing. Its atoms lie 4.9 Å apart, in rows that are 4.7 Å apart and run at 0° to [1-1-1] and 52° to [010]. Sizes are nominal. The ballistic conductance counts the open channels at 300 K, and isn't a resistivity. It hasn't been checked against measurements."], "members": [{"member": "0.75 nm, of Al8Cu4H", "r²SCAN": -0.4, "PBEsol": -0.4, "RPBE": -0.18}, {"member": "1.12 nm, of Al12Cu6H", "note": "Of the bare film. An atom moved by 0.6 Å from the ideal cut, so this has partly rebuilt itself, and may no longer have the named faces or the crystal's packing.", "r²SCAN": -0.38, "PBEsol": -0.39, "RPBE": -0.19}], "agreement": {"margin": 0.03, "all methods": {"on_each_member's_sign": {"agree": 2, "disagree": 0}, "on_each_pair's_order": {"agree": 0, "disagree": 0, "too_close_to_tell": 1}}, "PBEsol against r²SCAN": {"on_each_member's_sign": {"agree": 2, "disagree": 0}, "on_each_pair's_order": {"agree": 0, "disagree": 0, "too_close_to_tell": 1}, "mean_difference": -0.005, "mean_absolute_difference_as_percent_of_the_mean_size": 1.3, "mean_absolute_difference_in_changes_between_members_as_percent_of_their_mean_size": null}, "RPBE against r²SCAN": {"on_each_member's_sign": {"agree": 2, "disagree": 0}, "on_each_pair's_order": {"agree": 0, "disagree": 0, "too_close_to_tell": 1}, "mean_difference": 0.205, "mean_absolute_difference_as_percent_of_the_mean_size": 52.6, "mean_absolute_difference_in_changes_between_members_as_percent_of_their_mean_size": null}}}]}